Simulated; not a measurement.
{"material": "P-3m1 Ag₂BaS₂(0001) on R-3m SnSb₂Te₄(0001)", "family": "junctions of semiconductors and insulators", "design": {"substrate": "SnSb2Te4", "film": "Ag2BaS2", "fit": 1}, "method": "One abrupt interface between two stoichiometric slabs in vacuum, at 0 K, with the film strained to the substrate. Indices are on the axes of each space group's standard setting. Each crystal was relaxed beforehand in r²SCAN+rVV10 in VASP. The learned potential PET-MAD ranked its faces and endings, and with D3 chose the arrangement, and but for magnetic metals and some other magnets set the film's thinning and inner displacements and each slab's far face, which DFT holds as they are. r²SCAN+rVV10 in our DFT code (PAW, 480 eV, dipole correction) relaxed up to 6 Å on each side of the interface, and the same atoms of each slab alone, for up to three pairs of endings. The values are those of the pair with the highest work of separation less the cost of its two cuts, which is the potential's less what the bare slabs gain in DFT. Band edges are those of the unstrained bulk crystals in HSE06, plus any spin–orbit shift from r²SCAN in VASP, lined up by the atoms' potentials in each slab's middle, and followed to the interface along any field there.", "check_against_measurements": {"summary": "The valence offsets were compared with published measurements on 103 pairs, whatever face was measured, and the conduction offsets on 40, many of them derived from measured gaps. They were 0.91 and 0.93 eV off (root mean square). Half of the valence offsets were within 0.38 eV, but 19 missed by over 1 eV, and the worst by 3.9 eV. Sorted afterwards, those with a face that is said to be made neutral by a partly filled plane, or with a warning of a field, did no better than predicting no change, and those with a gap of over 6 eV were about 1.2 eV off. The work and the dipole are unchecked. About a fifth of the library was added after this comparison: most of its magnets, ordered alloys and semimetals, every crystal of over 24 atoms, and those with Pr, Nd or a noble gas.", "properties": {"valence offset": {"bar": "missed, with a mean error in a change of 0.92 eV, against a bar of 0.35 and 1.76 for predicting no change", "least_change_taken_as_resolved": "0.95 eV"}, "conduction offset": {"bar": "missed, with a mean error in a change of 0.70 eV, against a bar of 0.35 and 1.42 for predicting no change", "least_change_taken_as_resolved": "0.95 eV"}}}, "known_limit": "Our DFT code often warns that a k-mesh, which is shifted off Γ, lacks the crystal's symmetry. For 107 bulk crystals with that warning, the HSE06 gaps were within 0.1 eV of VASP's. Its effect on the slabs is untested.", "warnings": ["Spin–orbit coupling may close or invert SnSb₂Te₄'s gap, which these edges don't allow for, so they may be out by a few tenths of an eV.", "Nothing tests how far the two crystals would react in time, or whether this interface could be grown. Other faces, endings or oxygen contents can give very different values."], "substrate": {"formula": "SnSb2Te4", "space_group": "R-3m", "lattice_lengths_A": [4.333, 4.333, 42.31], "face": "(0001)", "cells_in_the_ending": 1, "outer_planes_before_relaxing": "Te, Sb at 1.7 Å", "on_the_relaxed_bare_face": "each element's outermost atom lies at a depth of 0.0 Å for Te, 1.7 Å for Sb and 5.5 Å for Sn", "hse06_gap_eV": 0.22, "r2scan_rvv10_gap_without_spin_orbit_coupling_eV": 0.43, "spin_orbit_coupling_included": true, "bare_ionisation_energy_eV": 4.8, "bare_electron_affinity_eV": 4.58}, "film": {"formula": "Ag2BaS2", "space_group": "P-3m1", "lattice_lengths_A": [4.353, 4.353, 7.203], "face": "(0001)", "cells_in_the_ending": 1, "outer_planes_before_relaxing": "Ag, S at 0.9 Å, Ba at 2.7 Å", "on_the_relaxed_bare_face": "each element's outermost atom lies at a depth of 0.0 Å for Ag, 0.5 Å for S and 2.4 Å for Ba", "note": "The lattice lengths are the unstrained crystal's, and the bare levels the strained film's.", "hse06_gap_eV": 1.99, "r2scan_rvv10_gap_without_spin_orbit_coupling_eV": 1.36, "spin_orbit_coupling_included": true, "bare_ionisation_energy_eV": 5.58, "bare_electron_affinity_eV": 3.6}, "fit": "1 cell of Ag₂BaS₂(0001) on 1 of SnSb₂Te₄(0001), with [2-1-10] along [1-210], in 16.3 Å² and 34 atoms; the film is strained by −0.4% and −0.4% in the plane and +0.5% along its normal", "values": {"valence_offset_eV": -0.33, "conduction_offset_eV": 1.44, "work_of_separation_J_per_m2": 0.54, "shortest_distance_across_A": 2.84, "interface_dipole_eV": 0.46, "alignment": "straddling (type I), with the lower conduction edge in SnSb₂Te₄ and the higher valence edge in SnSb₂Te₄"}, "standard_errors": {}, "definitions": {"valence_offset_eV": "The film's valence edge less the substrate's.", "conduction_offset_eV": "The film's conduction edge less the substrate's.", "work_of_separation_J_per_m2": "The energy to part the interface into two relaxed slabs, with the film still strained.", "shortest_distance_across_A": "The shortest distance between an atom of the substrate and one of the film.", "interface_dipole_eV": "How far joining raises the film's levels against the substrate's, from where a common vacuum level puts them."}, "search": ["the learned potential PET-MAD, with D3's dispersion, relaxed 32 placings, and has a work of separation of 0.63 J/m² for this one", "SnSb₂Te₄ ends, before relaxing and in one cell of its face, in Te, Sb at 1.7 Å", "Ag₂BaS₂ ends, before relaxing and in one cell of its face, in Ag, S at 0.9 Å, Ba at 2.7 Å"], "other_endings": [], "bonding": "shortest distance across 2.84 Å (Ag–Te, the film's atom first); contacts within 1.17 times their covalent radii and 0.7 Å of both atoms' shortest: Ag–Te 6.2 per nm² at 2.84 Å", "structure": {"cell_A": [[4.333, 0.0, 0.0], [-2.166, 3.752, 0.0], [0.0, 0.0, 69.12]], "symbols": "Te Sb Te Sn Te Sb Te Te Sb Te Sn Te Sb Te Ag S Ba S Ag Ag S Ba S Ag Ag S Ba S Ag Ag S Ba S Ag", "substrate_atoms": 14, "positions_from_the_learned_potential_A": [[2.17, 1.25, 7.2], [0.0, 0.01, 8.87], [-0.0, 2.5, 10.85], [2.17, 1.25, 12.73], [0.0, 0.0, 14.61], [-0.0, 2.5, 16.58], [2.17, 1.25, 18.24], [0.0, 0.0, 21.32], [0.0, 2.5, 22.97], [2.17, 1.25, 24.95], [0.0, 0.0, 26.83], [-0.0, 2.5, 28.71], [2.17, 1.23, 30.68], [2.16, 3.75, 32.35], [-0.05, 2.65, 61.92], [-0.05, 0.15, 61.43], [2.12, 1.4, 59.5], [-0.04, 2.65, 57.65], [-0.05, 0.15, 56.76], [-0.05, 2.65, 54.97], [-0.05, 0.15, 54.1], [2.12, 1.4, 52.25], [-0.05, 2.65, 50.4], [-0.05, 0.15, 49.52], [-0.05, 2.65, 47.73], [-0.05, 0.15, 46.86], [2.12, 1.4, 45.01], [-0.05, 2.65, 43.16], [-0.05, 0.15, 42.29], [-0.05, 2.65, 40.5], [-0.04, 0.14, 39.63], [2.12, 1.39, 37.74], [-0.04, 2.64, 35.9], [-0.04, 0.15, 35.17]], "relaxed_positions_A": [[2.17, 1.25, 7.2], [0.0, 0.01, 8.87], [-0.0, 2.5, 10.85], [2.17, 1.25, 12.73], [0.0, 0.0, 14.61], [0.0, 2.5, 16.58], [2.17, 1.25, 18.24], [0.0, 0.0, 21.32], [0.0, 2.5, 22.97], [2.17, 1.25, 24.95], [0.0, 0.0, 26.83], [0.01, 2.49, 28.72], [2.15, 1.25, 30.69], [2.18, 3.74, 32.35], [-0.04, 2.64, 61.89], [-0.04, 0.14, 61.41], [2.13, 1.39, 59.47], [-0.04, 2.64, 57.62], [-0.04, 0.14, 56.74], [-0.04, 2.64, 54.95], [-0.04, 0.14, 54.08], [2.13, 1.39, 52.22], [-0.04, 2.64, 50.37], [-0.04, 0.14, 49.5], [-0.04, 2.64, 47.71], [-0.04, 0.14, 46.84], [2.13, 1.39, 44.99], [-0.04, 2.64, 43.13], [-0.04, 0.14, 42.26], [-0.04, 2.64, 40.47], [-0.04, 0.14, 39.6], [2.13, 1.39, 37.75], [-0.03, 2.64, 35.84], [-0.03, 0.14, 35.19]], "largest_force_eV_per_A": 0.021}, "run_times": ["structure search with the learned potential PET-MAD and D3 (34 atoms): 52 s on 16 vCPUs (Intel Xeon).", "r²SCAN+rVV10 potentials and edges of a bulk crystal in our DFT code, 2 runs (5 to 7 atoms): 6 s each on 16 vCPUs (AMD EPYC).", "HSE06 band edges of a bulk crystal in our DFT code, 2 runs (5 to 7 atoms): 7 to 11 s each on 16 vCPUs (AMD EPYC).", "r²SCAN+rVV10 relaxation of a slab in our DFT code, 3 runs (14 to 34 atoms): 19 to 209 s each on 16 vCPUs (AMD EPYC, Intel Xeon).", "r²SCAN+rVV10 single point of a slab in our DFT code, 3 runs (14 to 34 atoms): 12 to 66 s each on 16 vCPUs (AMD EPYC, Intel Xeon)."]}